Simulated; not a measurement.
{"material": "amorphous Si₆₁Al₃₄Sc₅ oxynitride with 28% N", "family": "silicate, aluminate and oxynitride glasses", "design": {"Al": 34, "Mg": 0, "Sr": 0, "La": 0, "Y": 0, "Sc": 5, "Ta": 0, "Ti": 0, "nitrogen": 28}, "nominal_atomic_percent": {"Si": 23.61, "Al": 13.16, "Sc": 1.94, "O": 44.13, "N": 17.16}, "method": "One small cell of this glass, which a learned potential quenched from the melt. r²SCAN in the DFT code relaxed the atoms without spin, in a cell whose volume the potential had set, and HSE06 was run on the result. A gap lies between a cell's highest filled and lowest empty levels at Γ, so tail and defect states count. The formation energy is from the elements' crystals and O₂ and N₂ molecules, with no correction. The quench is many orders of magnitude faster than any real melt's, and the glass has no hydrogen or pores, so a deposited film may be denser or lighter. This composition may crystallise, unmix or lose nitrogen when it is really melted.", "check_against_measurements": "None of these values has been checked against measurements.", "atoms_in_the_cell": {"Al": 10, "N": 14, "O": 35, "Sc": 2, "Si": 19}, "shows_crystalline_order": false, "formation_energy_ev_per_atom": -2.414, "r2scan_gap_ev": 3.489, "hse06_gap_ev": 4.723, "relaxation": {"converged": true, "steps": 6, "energy_change_ev": -0.095, "largest_force_left_ev_per_angstrom": 0.034}, "structure_from_the_learned_potential": {"cubic_cell_side_angstrom": 9.995, "positions_angstrom": {"Al": [[5.918, 8.736, 7.177], [1.924, 7.809, 2.421], [7.512, 5.2, 3.468], [9.801, 9.729, 2.725], [5.192, 1.217, 1.272], [0.858, 0.641, 9.433], [5.948, 8.517, 9.925], [3.521, 2.916, 9.883], [3.144, 5.285, 4.311], [8.37, 1.364, 1.377]], "N": [[7.444, 2.687, 7.392], [7.746, 8.427, 6.868], [7.024, 6.71, 4.567], [0.898, 8.717, 3.652], [4.135, 1.196, 2.769], [1.595, 6.2, 3.601], [3.043, 4.171, 8.643], [0.092, 1.93, 8.35], [8.946, 6.999, 9.129], [8.007, 2.68, 0.234], [5.287, 0.483, 7.559], [9.573, 2.274, 5.522], [3.055, 8.976, 7.792], [5.257, 2.791, 0.382]], "O": [[2.481, 2.816, 1.301], [8.956, 5.924, 2.788], [9.907, 0.452, 0.978], [2.75, 1.228, 9.174], [4.726, 9.858, 0.085], [2.008, 2.845, 6.515], [7.456, 9.298, 9.376], [7.723, 3.983, 4.71], [4.413, 6.369, 3.858], [6.767, 0.534, 1.838], [1.596, 1.666, 3.579], [4.954, 7.733, 6.048], [9.581, 6.885, 5.522], [3.432, 9.794, 5.048], [5.309, 7.678, 8.547], [8.301, 8.902, 2.961], [9.219, 4.375, 8.547], [7.664, 5.81, 7.062], [1.988, 7.738, 5.888], [3.276, 3.696, 3.695], [4.69, 2.986, 6.785], [6.628, 1.652, 5.4], [6.242, 7.923, 1.507], [1.204, 0.348, 6.383], [0.148, 9.041, 8.682], [6.766, 4.383, 2.099], [1.21, 7.973, 0.835], [1.592, 6.556, 8.638], [0.908, 5.226, 1.127], [3.236, 5.172, 6.141], [0.3, 3.821, 3.315], [3.44, 8.594, 2.529], [6.883, 5.025, 9.52], [5.604, 8.94, 3.787], [9.076, 1.449, 3.045]], "Sc": [[3.443, 6.914, 7.553], [1.185, 4.634, 9.328]], "Si": [[8.604, 2.772, 8.638], [5.927, 1.91, 6.896], [0.723, 1.864, 6.73], [2.904, 2.405, 2.831], [0.578, 7.533, 9.437], [8.087, 5.601, 8.605], [8.479, 8.529, 8.404], [6.649, 3.765, 0.617], [3.272, 3.754, 7.022], [6.799, 8.983, 2.549], [0.159, 2.355, 3.908], [3.937, 0.158, 8.601], [0.406, 5.285, 2.655], [8.006, 6.971, 5.94], [7.891, 2.726, 5.667], [2.433, 9.306, 6.251], [5.478, 7.298, 4.57], [0.864, 7.417, 4.685], [3.976, 9.708, 3.535]]}}, "structure_relaxed_by_dft": {"cubic_cell_side_angstrom": 9.995, "positions_angstrom": {"Al": [[5.927, 8.752, 7.184], [1.914, 7.812, 2.442], [7.518, 5.188, 3.445], [9.787, 9.745, 2.758], [5.185, 1.222, 1.279], [0.846, 0.653, 9.437], [5.962, 8.518, 9.942], [3.512, 2.933, 9.899], [3.136, 5.282, 4.315], [8.361, 1.377, 1.368]], "N": [[7.452, 2.686, 7.377], [7.744, 8.421, 6.865], [7.019, 6.681, 4.563], [0.887, 8.722, 3.661], [4.117, 1.19, 2.764], [1.591, 6.206, 3.594], [3.032, 4.149, 8.651], [0.088, 1.925, 8.335], [8.951, 6.991, 9.106], [8.009, 2.69, 0.229], [5.292, 0.497, 7.573], [9.57, 2.26, 5.51], [3.083, 8.967, 7.785], [5.251, 2.781, 0.368]], "O": [[2.474, 2.809, 1.307], [8.956, 5.925, 2.762], [9.905, 0.462, 0.99], [2.744, 1.192, 9.196], [4.726, 9.843, 0.094], [2.014, 2.848, 6.502], [7.458, 9.307, 9.358], [7.746, 3.962, 4.681], [4.409, 6.365, 3.867], [6.758, 0.534, 1.829], [1.578, 1.656, 3.576], [4.98, 7.734, 6.056], [9.58, 6.863, 5.53], [3.428, 9.794, 5.053], [5.322, 7.674, 8.557], [8.292, 8.913, 3.001], [9.24, 4.375, 8.547], [7.66, 5.8, 7.055], [1.98, 7.741, 5.889], [3.265, 3.695, 3.698], [4.69, 2.993, 6.791], [6.607, 1.673, 5.389], [6.268, 7.921, 1.517], [1.226, 0.35, 6.406], [0.147, 9.042, 8.704], [6.742, 4.364, 2.091], [1.209, 7.991, 0.844], [1.624, 6.586, 8.64], [0.927, 5.232, 1.118], [3.241, 5.179, 6.153], [0.304, 3.82, 3.293], [3.429, 8.589, 2.541], [6.884, 5.017, 9.501], [5.596, 8.933, 3.792], [9.053, 1.467, 3.041]], "Sc": [[3.489, 6.941, 7.566], [1.196, 4.673, 9.307]], "Si": [[8.602, 2.776, 8.633], [5.92, 1.916, 6.887], [0.728, 1.868, 6.714], [2.888, 2.399, 2.84], [0.575, 7.537, 9.444], [8.097, 5.585, 8.59], [8.479, 8.518, 8.397], [6.641, 3.765, 0.602], [3.276, 3.757, 7.027], [6.802, 8.993, 2.564], [0.148, 2.368, 3.896], [3.952, 0.16, 8.615], [0.402, 5.288, 2.644], [8.0, 6.963, 5.933], [7.888, 2.719, 5.659], [2.438, 9.297, 6.249], [5.478, 7.277, 4.577], [0.847, 7.412, 4.686], [3.979, 9.706, 3.537]]}}, "run_times": ["a learned potential's quench at 7 K/ps in LAMMPS, 4 melts to a run, 4 runs (398 to 403 atoms): 3,264 to 3,961 s each on 4 vCPUs (AMD EPYC, Intel Xeon).", "a learned potential's quench of 6 small cells in LAMMPS (80 atoms): 197 s on 4 vCPUs (AMD EPYC).", "r²SCAN relaxation, 6 runs (80 to 83 atoms): 27 to 79 s each on 16 vCPUs (Intel Xeon).", "r²SCAN single point, 6 runs (80 to 83 atoms): 7 to 20 s each on 16 vCPUs (Intel Xeon).", "HSE06 single point, 6 runs (80 to 83 atoms): 22 to 34 s each on 16 vCPUs (Intel Xeon)."]}